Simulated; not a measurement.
{"series": "Reactions of Zn(CH3)2 in the gas: abstraction at C–H", "what_changes": "the other molecule", "about": "These values are gathered from the members' own records, and the series may have further members that aren't given here. A pair of members is compared in the methods that have both. The methods disagree on it if two put it in opposite orders, each by more than any stated margin, and it's otherwise too close to tell if one is within that margin. Signs are counted likewise. A percentage is null where the mean size is within the margin. Agreement between methods doesn't show that they're right.", "quantities": [{"quantity": "the reaction's enthalpy at 298 K, in kJ/mol", "methods_and_checks": ["Single points in def2-TZVPD in PySCF, on ωB97X-D3(BJ) structures (or in a few cases ωB97X-V's) that the learned potential OrbMol-v2 proposed, with harmonic thermal terms. Each is one reaction of free molecules in the gas, which was listed by rule, and the pair may react faster in another way. Against measurements on small molecules, ωB97M-V missed three of our five marks. Its reaction enthalpies are off by 7 kJ/mol on average (8%) in 27 cases with no transition metal, which passed, and by 20 (24%) in 14 with one, which missed. Its 16 rates of abstraction are off threefold on average, which passed. Its 12 other rates are off twentyfold, and their changes between like cases by 106%, which missed. The worst are its only two of transition metals: Ti(NMe2)4 with NH3 is ten million times too slow, for no known reason, and Fe(CO)4 with H2, which changes spin, 20,000 times too fast. Its 20 activation energies are off by 7 kJ/mol (42%), which missed. In that order CCSD(T), which lacks that Ti case, is off by 6%, 16%, elevenfold, eightfold and 21%. Four more cases have no calculated rate. Nearly all the rates are of silanes and germanes, and none is of Mo, W, Ru, Rh or Ir, nor of an exchange between centres, a silylation, an addition to an oxo or a transfer of O."], "members": [{"member": "Zn(CH3)2 + CH3 → Zn(CH2)(CH3) + CH4", "ωB97M-V": -19.5, "PW6B95-D3(BJ)": -20.5, "PBE0-D3(BJ)": -18.7, "r²SCAN-D4": -18.8}, {"member": "Zn(CH3)2 + Cl → Zn(CH2)(CH3) + HCl", "note": "Its own record has doubts.", "ωB97M-V": -11.9, "PW6B95-D3(BJ)": -10.0, "PBE0-D3(BJ)": -15.3, "r²SCAN-D4": -27.0}, {"member": "Zn(CH3)2 + H → Zn(CH2)(CH3) + H2", "ωB97M-V": -11.9, "PW6B95-D3(BJ)": -12.3, "PBE0-D3(BJ)": -7.6, "r²SCAN-D4": -27.7}, {"member": "Zn(CH3)2 + NH2 → Zn(CH2)(CH3) + NH3", "ωB97M-V": -27.8, "PW6B95-D3(BJ)": -25.6, "PBE0-D3(BJ)": -27.2, "r²SCAN-D4": -29.0}, {"member": "Zn(CH3)2 + O → Zn(CH2)(CH3) + OH (O as a triplet)", "note": "Its own record has doubts.", "ωB97M-V": -10.5, "PW6B95-D3(BJ)": -7.3, "PBE0-D3(BJ)": -15.1, "r²SCAN-D4": -33.8}, {"member": "Zn(CH3)2 + OH → Zn(CH2)(CH3) + H2O", "note": "Its own record has doubts.", "ωB97M-V": -70.3, "PW6B95-D3(BJ)": -67.7, "PBE0-D3(BJ)": -70.5, "r²SCAN-D4": -77.3}], "agreement": {"margin": 4.0, "all methods": {"on_each_member's_sign": {"agree": 6, "disagree": 0}, "on_each_pair's_order": {"agree": 6, "disagree": 5, "too_close_to_tell": 4}}, "PW6B95-D3(BJ) against ωB97M-V": {"on_each_member's_sign": {"agree": 6, "disagree": 0}, "on_each_pair's_order": {"agree": 12, "disagree": 0, "too_close_to_tell": 3}, "mean_difference": 1.42, "mean_absolute_difference_as_percent_of_the_mean_size": 7.4, "mean_absolute_difference_in_changes_between_members_as_percent_of_their_mean_size": 8.6}, "PBE0-D3(BJ) against ωB97M-V": {"on_each_member's_sign": {"agree": 6, "disagree": 0}, "on_each_pair's_order": {"agree": 10, "disagree": 0, "too_close_to_tell": 5}, "mean_difference": -0.417, "mean_absolute_difference_as_percent_of_the_mean_size": 9.2, "mean_absolute_difference_in_changes_between_members_as_percent_of_their_mean_size": 16.3}, "r²SCAN-D4 against ωB97M-V": {"on_each_member's_sign": {"agree": 6, "disagree": 0}, "on_each_pair's_order": {"agree": 6, "disagree": 4, "too_close_to_tell": 5}, "mean_difference": -10.3, "mean_absolute_difference_as_percent_of_the_mean_size": 41.5, "mean_absolute_difference_in_changes_between_members_as_percent_of_their_mean_size": 48.5}}}, {"quantity": "the enthalpy of the fastest path's highest saddle over the free reactants at 298 K, in kJ/mol", "methods_and_checks": ["Single points in def2-TZVPD in PySCF, on ωB97X-D3(BJ) structures (or in a few cases ωB97X-V's) that the learned potential OrbMol-v2 proposed, with harmonic thermal terms. Each is one reaction of free molecules in the gas, which was listed by rule, and the pair may react faster in another way. Against measurements on small molecules, ωB97M-V missed three of our five marks. Its reaction enthalpies are off by 7 kJ/mol on average (8%) in 27 cases with no transition metal, which passed, and by 20 (24%) in 14 with one, which missed. Its 16 rates of abstraction are off threefold on average, which passed. Its 12 other rates are off twentyfold, and their changes between like cases by 106%, which missed. The worst are its only two of transition metals: Ti(NMe2)4 with NH3 is ten million times too slow, for no known reason, and Fe(CO)4 with H2, which changes spin, 20,000 times too fast. Its 20 activation energies are off by 7 kJ/mol (42%), which missed. In that order CCSD(T), which lacks that Ti case, is off by 6%, 16%, elevenfold, eightfold and 21%. Four more cases have no calculated rate. Nearly all the rates are of silanes and germanes, and none is of Mo, W, Ru, Rh or Ir, nor of an exchange between centres, a silylation, an addition to an oxo or a transfer of O."], "members": [{"member": "Zn(CH3)2 + CH3 → Zn(CH2)(CH3) + CH4", "ωB97M-V": 52.2, "PW6B95-D3(BJ)": 41.5, "PBE0-D3(BJ)": 36.6, "r²SCAN-D4": 36.7}, {"member": "Zn(CH3)2 + Cl → Zn(CH2)(CH3) + HCl", "note": "Its own record has doubts.", "ωB97M-V": -20.8, "PW6B95-D3(BJ)": -31.0, "PBE0-D3(BJ)": -41.8, "r²SCAN-D4": -55.3}, {"member": "Zn(CH3)2 + H → Zn(CH2)(CH3) + H2", "ωB97M-V": 33.6, "PW6B95-D3(BJ)": 25.2, "PBE0-D3(BJ)": 21.4, "r²SCAN-D4": 5.1}, {"member": "Zn(CH3)2 + NH2 → Zn(CH2)(CH3) + NH3", "ωB97M-V": 32.3, "PW6B95-D3(BJ)": 22.9, "PBE0-D3(BJ)": 15.7, "r²SCAN-D4": 9.7}, {"member": "Zn(CH3)2 + O → Zn(CH2)(CH3) + OH (O as a triplet)", "note": "Its own record has doubts.", "ωB97M-V": -49.6, "PW6B95-D3(BJ)": -56.6, "PBE0-D3(BJ)": -65.3, "r²SCAN-D4": -101.8}, {"member": "Zn(CH3)2 + OH → Zn(CH2)(CH3) + H2O", "note": "Its own record has doubts.", "ωB97M-V": -17.5, "PW6B95-D3(BJ)": -19.0, "PBE0-D3(BJ)": -26.9, "r²SCAN-D4": -42.7}], "agreement": {"margin": 4.0, "all methods": {"on_each_member's_sign": {"agree": 6, "disagree": 0}, "on_each_pair's_order": {"agree": 13, "disagree": 1, "too_close_to_tell": 1}}, "PW6B95-D3(BJ) against ωB97M-V": {"on_each_member's_sign": {"agree": 6, "disagree": 0}, "on_each_pair's_order": {"agree": 13, "disagree": 0, "too_close_to_tell": 2}, "mean_difference": -7.87, "mean_absolute_difference_as_percent_of_the_mean_size": 22.9, "mean_absolute_difference_in_changes_between_members_as_percent_of_their_mean_size": 7.8}, "PBE0-D3(BJ) against ωB97M-V": {"on_each_member's_sign": {"agree": 6, "disagree": 0}, "on_each_pair's_order": {"agree": 13, "disagree": 0, "too_close_to_tell": 2}, "mean_difference": -15.1, "mean_absolute_difference_as_percent_of_the_mean_size": 43.9, "mean_absolute_difference_in_changes_between_members_as_percent_of_their_mean_size": 9.9}, "r²SCAN-D4 against ωB97M-V": {"on_each_member's_sign": {"agree": 6, "disagree": 0}, "on_each_pair's_order": {"agree": 13, "disagree": 0, "too_close_to_tell": 2}, "mean_difference": -29.8, "mean_absolute_difference_as_percent_of_the_mean_size": 86.7, "mean_absolute_difference_in_changes_between_members_as_percent_of_their_mean_size": 30.8}}}]}